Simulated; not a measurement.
{"reaction": "GeH2Cl2 + SiH4 → GeH3Cl + SiH3Cl", "what": "Exchange of ligands in the gas: Cl on Ge changes places with H on the Si of SiH4.", "about": "One reaction of two uncharged molecules in the gas. The first is a precursor for atomic layer or chemical vapour deposition, a fragment of one or the product of its earlier exchanges, and the other a co-reactant, etchant, by-product or radical that it may meet. Such reactions run where doses overlap, and are only analogues of those on a surface. The reaction was listed by rule, so the same pair may react faster in another way, and its molecules may never have been made. Each is taken as a monomer, though some, such as BH3 and many of Al's, dimerise. Formulas show which atoms are joined, and no multiple bonds.", "method": {"program": "PySCF 2.15.1, in Gaussian basis sets with density fitting. Elements beyond Kr have scalar-relativistic core potentials, and lighter ones no relativity.", "search": "The learned potential OrbMol-v2 searched each molecule's shapes, conformers and spins. It sought the path from random guesses with the bonds half made, and by drawing the free molecules together, and followed each saddle down on both sides. Isomers of one complex are taken to interconvert freely.", "structures": "The lowest few forms of each molecule and the lowest path's saddles were relaxed in ωB97X-D3(BJ), in def2-TZVP with def2-SVP on C and H. So were that path's intermediates, and the reactants' complex and the deepest one where the potential binds them by over 34 kJ/mol, in one whole spin. That functional also gave the harmonic vibrations (by finite differences), the dipoles, the Mayer bond orders and the Hirshfeld charges, whose free atoms are spherical, spin-restricted Hartree–Fock ones.", "energies": "Single points on those structures in def2-TZVPD, with no counterpoise correction. ωB97M-V is the main method, and each molecule has the spin that is lowest in it. Open shells are unrestricted, and so is a singlet saddle, pair's complex or molecule with a partly filled d shell, where ωB97X-D3(BJ) finds that lower. Those states were tested for stability only in that functional, from which the others start. The d⁰ molecules of Cr, Ru and Os were tested too, unless a doubt says otherwise, but are taken as open shells only where all four functionals prefer that by 8 kJ/mol or more, since exact exchange favours it. Other singlet molecules are restricted and untested. r²SCAN has no exact exchange, and usually puts barriers too low. Spin–orbit coupling is left out, but for the levels of free O, OH and halogen atoms, which are from separate first-order PBE0 runs in our DFT code.", "CCSD(T)": "On restricted Hartree–Fock orbitals with a frozen core, in def2-TZVPP, plus MP2's change on going to def2-QZVPP. It isn't extrapolated to a complete basis. Transition metals' outer s and p shells, and the d shells of Ga to Br and In to I, are correlated in these valence bases with no counterpoise correction, which overbinds their saddles and complexes (by up to 26 kJ/mol, or 39%, in a few tests in MP2).", "thermal_terms": "Ideal gases at 1 bar, of rigid rotors with unscaled harmonic vibrations, each in one conformer. The entropy of modes under about 100 cm⁻¹ is damped by Grimme's formula. All the methods share these terms.", "rates": "Transition-state theory from the free reactants over each saddle, with Eckart's tunnelling. That is in series with their meeting, as hard spheres 5 Å across, and with the products' parting, by detailed balance with such a meeting (or for a single product, with its falling apart at kT/h). They're forward rates, in the limit of high pressure, with any complex in a steady state. An error of 10 kJ/mol changes one eightfold at 300 °C. The shared entropies' error can be tenfold too, and isn't in the spread."}, "known_errors": ["Against measurements on small molecules, ωB97M-V missed three of our five marks. Its reaction enthalpies are off by 7 kJ/mol on average (8%) in 27 cases with no transition metal, which passed, and by 20 (24%) in 14 with one, which missed. Its 16 rates of abstraction are off threefold on average, which passed. Its 12 other rates are off twentyfold, and their changes between like cases by 106%, which missed. The worst are its only two of transition metals: Ti(NMe2)4 with NH3 is ten million times too slow, for no known reason, and Fe(CO)4 with H2, which changes spin, 20,000 times too fast. Its 20 activation energies are off by 7 kJ/mol (42%), which missed. In that order CCSD(T), which lacks that Ti case, is off by 6%, 16%, elevenfold, eightfold and 21%. Four more cases have no calculated rate. Nearly all the rates are of silanes and germanes, and none is of Mo, W, Ru, Rh or Ir, nor of an exchange between centres, a silylation, an addition to an oxo or a transfer of O.", "In 47 random cases with a rate, most of them small, a separate search from other random starts gave one over ten times higher in 1 (2%), by 300,000 times, and over ten times lower in 2.", "DFT refines only the potential's lowest saddle for a stage, unless that fails. "], "molecules": {"GeH2Cl2": {"spin": "singlet", "reacting_bonds": ["Ge–Cl 2.14 Å, order 1.05"], "charges_e": ["Ge +0.38"], "dipole_D": 2.02, "symmetry_number": 2}, "SiH4": {"spin": "singlet", "reacting_bonds": ["Si–H 1.48 Å, order 0.96"], "charges_e": ["Si +0.29"], "dipole_D": 0.0, "symmetry_number": 12}, "GeH3Cl": {"spin": "singlet", "reacting_bonds": ["Ge–H 1.53 Å, order 0.95"], "charges_e": ["Ge +0.33"], "dipole_D": 2.04, "symmetry_number": 3}, "SiH3Cl": {"spin": "singlet", "reacting_bonds": ["Si–Cl 2.05 Å, order 1.13"], "charges_e": ["Si +0.34"], "dipole_D": 1.34, "symmetry_number": 3}}, "reaction_enthalpy_at_298_K_kJ_mol": {"ωB97M-V": -17.5, "PW6B95-D3(BJ)": -15.9, "PBE0-D3(BJ)": -16.2, "r²SCAN-D4": -16.2, "CCSD(T)": -17.5, "range": "1.6 kJ/mol, 10% of their mean size", "signs": "agree"}, "of_which_zero_point_kJ_mol": 2.4, "reaction_entropy_at_298_K_J_mol_K": 9.5, "ωB97M-V_reaction_free_energy_at_1_bar_kJ_mol": {"100 °C": -21.0, "200 °C": -22.0, "300 °C": -22.9, "400 °C": -23.8}, "paths": [{"whole_spin": "singlet", "tries": 192, "path": "The lowest found. A lower one may exist.", "stages": [{"saddle_between": "the reactants' complex and the products' complex, by descents in DFT", "imaginary_mode_cm-1": "215i", "enthalpy_over_the_free_reactants_at_298_K_kJ_mol": {"ωB97M-V": 159.8, "PW6B95-D3(BJ)": 150.9, "PBE0-D3(BJ)": 146.4, "r²SCAN-D4": 148.6, "CCSD(T)": 168.6, "range": "22.2 kJ/mol, 14% of their mean size", "signs": "agree"}, "of_which_zero_point_kJ_mol": 6.4, "entropy_at_298_K_J_mol_K": -131.6, "parting": ["Ge–Cl 2.50 Å, order 0.49", "Si–H 1.62 Å, order 0.48"], "forming": ["Ge–H 1.67 Å, order 0.44", "Si–Cl 2.52 Å, order 0.48"], "other_bonds_between_the_two": ["Ge–Si 2.92 Å, order 0.21"], "charge_on_the_first_reactants_atoms_e": -0.11, "structure_Å": "Cl 0.00 0.00 0.00; Ge -0.12 1.19 1.85; H -1.33 2.07 1.57; H 1.32 1.62 2.01; Cl -0.42 1.73 4.28; Si -0.08 -0.76 4.02; H -0.56 -0.26 2.55; H 1.34 -0.47 4.28; H -1.07 -0.83 5.11; H -0.09 -2.11 3.38"}]}], "rates": {"°C": [100, 200, 300, 400], "log10_rate_constant_cm3_per_molecule_and_s": {"ωB97M-V": [-35.7, -30.8, -27.6, -25.3], "PW6B95-D3(BJ)": [-34.4, -29.8, -26.8, -24.6], "PBE0-D3(BJ)": [-33.8, -29.3, -26.4, -24.3], "r²SCAN-D4": [-34.1, -29.6, -26.6, -24.4], "CCSD(T)": [-36.9, -31.8, -28.4, -26.0], "range": [3.1, 2.5, 2.0, 1.7]}, "ωB97M-V_log10_chance_per_collision": [-26.3, -21.5, -18.3, -16.1], "ωB97M-V_limited_at_300_°C_by": "a saddle", "ωB97M-V_tunnelling_factor_at_the_highest_saddle": [1.0, 1.0, 1.0, 1.0]}, "run_times": ["search over shapes, conformers and spins, with the learned potential OrbMol-v2, 4 runs (5 atoms): 12 to 19 s each on 4 vCPUs (AMD EPYC, Intel Xeon).", "ωB97X-D3(BJ) relaxations and vibrations, and single points in four functionals, in PySCF, 4 runs (5 atoms): 24 to 138 s each on 4 vCPUs (AMD EPYC).", "search for a reaction's path, with the learned potential OrbMol-v2, 2 runs (10 atoms): 246 to 333 s each on 16 vCPUs (AMD EPYC).", "ωB97X-D3(BJ) saddle search and vibrations, and single points in four functionals, in PySCF (10 atoms): 570 s on 8 vCPUs (AMD EPYC).", "CCSD(T) in a triple-zeta basis, and MP2 in that and a quadruple-zeta one, in PySCF (10 atoms): 766 s on 8 vCPUs (AMD EPYC).", "CCSD(T) in a triple-zeta basis, and MP2 in that and a quadruple-zeta one, in PySCF, 4 runs (5 atoms): 24 to 111 s each on 4 vCPUs (AMD EPYC)."]}